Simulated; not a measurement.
{"property": "local vibrational modes of a defect", "host": "zinc-blende GaAs", "formula": "GaAs", "defect": "S on a site of As paired with Sn on a site of Ga", "symbol": "S_As–Sn_Ga", "charge": "0", "space_group_of_the_host": "F-43m", "series": ["Local modes of S on a site of As paired with another defect, in zinc-blende GaAs", "Local modes of S_As–Sn_Ga in zinc-blende GaAs, by charge", "Local modes of S_As–Sn_Ga(0) across hosts"], "method": "Every value is calculated by DFT, and not measured, in the plane-wave PAW program VASP 6.6.1, and is in the meta-GGA r²SCAN unless it's under another method's name. The cell has 64 sites, on the lattice of r²SCAN in our DFT code, with a shifted 2×2×2 k-mesh, a cutoff of 500 eV and the PAW files As_GW, Ga_d_GW, S_GW and Sn_d. Each run began with a rough one in PBEsol. The form and spin that it starts from were the lowest at this charge in HSE06, in a search of many sites, shapes and spins in our DFT code, on an earlier build, in which this charge is stable for some Fermi levels. That leaves out states whose carrier spreads into the host's bands. Such a search misses a lower form in about 4% of cases. r²SCAN relaxed that start, and moved the light atom (S#1) by ±0.02 Å along three axes. The other force constants began as the perfect supercell's in r²SCAN, with guessed springs for new bonds. Those that a local mode needs were then calculated, by further moves along it, until at least 95% of it lay along calculated moves. That analysis is by our own code. To compare methods, r²SCAN, the screened hybrid HSE06 and the GGAs PBEsol and RPBE were each set to relax the defect in a cell of 64 sites with one k-point, and to move it there along the highest of those modes, up to three (only the highest of a degenerate set), allowing for a small change in their shape. All keep that one lattice. Each method's own would change its values. There is no dispersion term, spin–orbit coupling, temperature or zero-point expansion of the lattice.", "lab_check": "For modes of heavier atoms, r²SCAN passed a check against 45 measured lines in semiconductors, with none in an oxide. It found no mode for one. Its harmonic values of the rest were 2.0% off on average and 9% at worst, and its changes between defects in one host were 8% off, with the right sign in 269 of the 270 that were over 3%. HSE06 was about 2% off, and PBEsol and RPBE 3 to 4% too low. Over both H and heavier atoms, 45 isotope shifts were 4.6% off. Most of the measured lines were read in abstracts, reviews and tables, and no mode in a gap of the host's bands was among them.", "known_error": "No larger cell was tried in this host. In silicon, a cell of this size with this k-mesh mostly gave wavenumbers up to 3% lower than one of 216 sites, and another structure for H beside Pt or Ag. Harder PAW files at 950 eV changed 115 defects' modes by 0.5% on average and 7% at most. Moving every atom changed three defects' by at most 0.2%. A mode near a band's edge can count as local in one cell and not in another, and one can be missed if it's weakly localised, above all in a gap, or if it lies mostly on a displaced neighbour. Under 1,000 cm⁻¹ HSE06's values, which come from its forces, are now and then rough. ", "definitions": "A local mode here lies outside the perfect crystal's phonon bands (over 1% above their top, or in a gap and 2.5% clear of them), and has at least 30% of its kinetic energy on the light atoms and their neighbours. The defect's other atoms may have modes of their own, which are given apart, and only where they were calculated and lie over 2% above the bands. The point group is that of the atoms within about 3 Å of the defect, to 0.05 Å. Modes that it makes degenerate are given as one, at their mean, since the cell's shape and its k-points can split them, and can lower the point group too. Wavenumbers are harmonic unless they're called anharmonic, and are for each element's commonest isotope. Whether a mode shows in infrared absorption or Raman scattering isn't calculated. A light atom's force constants and own wavenumbers are with every other atom held, along its three principal axes, and aren't lines of a spectrum. Its quartiles are those of the wavenumbers among which its kinetic energy along that axis is shared once all atoms move. Inside the host's bands these are rough, since they rest mostly on the perfect crystal's force constants, and are no sharp lines. A small v is a vacancy.", "notes": ["In the search r²SCAN preferred a somewhat different structure, so in r²SCAN this one may be metastable."], "structure_in_r²SCAN": {"shape": "One Sn lies 0.37 Å from a 4-fold site of Ga, with 3 As at 2.68 Å and 1 S at 3.11 Å. One S lies between the sites, with 3 Ga at 2.36 Å. A 4-fold site of As is empty, 2.09 Å from the Sn and 1.02 Å from the S. Those two atoms are 3.11 Å apart.", "point_group": "C3v", "atoms_Å": {"S#1": "0.000 0.000 0.000", "Ga#2": "0.921 1.970 -0.921", "Ga#3": "0.921 -0.921 1.970", "Ga#4": "-1.970 -0.921 -0.921", "Sn#5": "-1.792 1.794 1.792"}, "largest_force_left_eV/Å": 0.004}, "electrons_in_r²SCAN": {"net_spin_μB": 0, "least_gap_within_one_spin_at_the_k_point_eV": 1.01, "energies_of_other_net_spins_above_it_unrelaxed_with_64_sites_and_one_k_point_eV": {"2 μB": 1.13}}, "top_of_the_host's_phonon_bands_in_r²SCAN": "285 cm⁻¹, from the force constants of a perfect cell of 216 sites. Those lack the long-range field of the longest longitudinal optical waves, which may lie higher, or in a gap. Without that field a gap among the optical bands can also close, and a mode in it then isn't listed.", "local_modes": [{"r²SCAN_wavenumber_cm⁻¹": 319, "degeneracy": 2, "split_in_this_cell_into_cm⁻¹": [319, 319], "lies": "12% above the host's phonon bands", "shares_of_its_kinetic_energy": {"S#1": 0.71, "Ga#2": 0.07, "Ga#3": 0.07, "Ga#4": 0.07}, "isotopes_in_r²SCAN": [{"change": "³⁴S in place of ³²S at S#1", "wavenumber_cm⁻¹": 312, "shift_cm⁻¹": -6.6}], "by_method_with_64_sites_and_one_k_point_cm⁻¹": {"r²SCAN": 323, "HSE06": 321, "PBEsol": 306, "RPBE": 313}, "methods'_range_as_%_of_their_mean": 5.2}], "light_atoms_in_r²SCAN": [{"atom": "S#1", "neighbours_Å": {"Ga#2": 2.361, "Ga#4": 2.362, "Ga#3": 2.362}, "principal_axes": [{"axis": "-0.42 -0.82 0.40", "force_constant_eV/Å²": 9.78, "own_wavenumber_cm⁻¹": 288, "quartiles_cm⁻¹": [260, 320, 320]}, {"axis": "0.70 -0.01 0.71", "force_constant_eV/Å²": 9.77, "own_wavenumber_cm⁻¹": 288, "quartiles_cm⁻¹": [260, 320, 320]}, {"axis": "-0.58 0.58 0.58", "force_constant_eV/Å²": 3.01, "own_wavenumber_cm⁻¹": 160, "quartiles_cm⁻¹": [150, 160, 160]}]}], "bonds_by_method_with_64_sites_and_one_k_point_Å": {"mean from S#1 to Ga#2, Ga#4 and Ga#3": {"r²SCAN": 2.363, "HSE06": 2.363, "PBEsol": 2.372, "RPBE": 2.378}}, "host_crystal": {"primitive_cell_Å": ["2.8340 -2.8341 0.0000", "-2.8340 0.0000 -2.8340", "2.8340 2.8341 0.0000"], "supercell_matrices": {"64 sites": [[2, 4, 2], [2, 0, 2], [2, 0, -2]]}}, "run_times": ["r²SCAN relaxation, force constants and local modes, in VASP, in the small cell, on a 2×2×2 k-mesh (64 atoms): 2,584 s on 32 vCPUs (AMD EPYC).", "r²SCAN relaxation and displacements, in VASP, in the small cell (64 atoms): 835 s on 16 vCPUs (AMD EPYC).", "HSE06 relaxation and displacements, in VASP, in the small cell (64 atoms): 1,245 s on 32 vCPUs (AMD EPYC).", "PBEsol relaxation and displacements, in VASP, in the small cell (64 atoms): 410 s on 16 vCPUs (AMD EPYC).", "RPBE relaxation and displacements, in VASP, in the small cell (64 atoms): 754 s on 16 vCPUs (AMD EPYC).", "r²SCAN single point at another spin, in VASP, in the small cell (64 atoms): 91 s on 32 vCPUs (Intel Xeon)."]}